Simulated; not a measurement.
{"material": "Pnna GeAsSe(001) on Ia-3 In₂O₃(100)", "family": "junctions of semiconductors and insulators", "design": {"substrate": "In2O3", "film": "GeAsSe", "fit": 1}, "method": "One abrupt interface between two stoichiometric slabs in vacuum, at 0 K, with the film strained to the substrate. Indices are on the axes of each space group's standard setting. Each crystal was relaxed beforehand in r²SCAN+rVV10 in VASP. The learned potential PET-MAD ranked its faces and endings, and with D3 chose the arrangement, and but for magnetic metals and some other magnets set the film's thinning and inner displacements and each slab's far face, which DFT holds as they are. r²SCAN+rVV10 in our DFT code (PAW, 480 eV, dipole correction) relaxed up to 6 Å on each side of the interface, and the same atoms of each slab alone, for up to three pairs of endings. The values are those of the pair with the highest work of separation less the cost of its two cuts, which is the potential's less what the bare slabs gain in DFT. That pair's bare substrate is then looked up in a table, made once beforehand, of the slabs that this library's calculations relaxed for the same cut of that face. The lowest in the same cell and on the same k-mesh is taken, unless one on another mesh, or in a smaller cell that tiles this one, is clearly lower. Any with more paired anions is passed over. The table's slab is run as it stands, in this cell and on this k-mesh, and here it's 0.41 J/m² lower than the search's own. So the work of separation, the substrate's bare levels and the dipole are that slab's. The bare film is the search's own, and may not be its lowest. The film is then joined to that slab again, as it is wherever under 0.5 J/m² of work is left. On that build the new cell ends within 0.05 J/m² of the first, so the first is reported, with none of its values from that build. The field that carries the joined cell's band edges to the interface is still fitted with the search's own slab. Band edges are those of the unstrained bulk crystals in HSE06, plus any spin–orbit shift, lined up by the atoms' potentials in each slab's middle, and followed to the interface along any field there. The spin–orbit shifts of In₂O₃ and GeAsSe are from r²SCAN in VASP.", "check_against_measurements": {"summary": "The valence offsets were compared with published measurements on 103 pairs, whatever face was measured, and the conduction offsets on 40, many of them derived from measured gaps. They were 0.91 and 0.93 eV off (root mean square). Half of the valence offsets were within 0.38 eV, but 19 missed by over 1 eV, and the worst by 3.9 eV. Sorted afterwards, those with a face that is said to be made neutral by a partly filled plane, or with a warning of a field, did no better than predicting no change, and those with a gap of over 6 eV were about 1.2 eV off. The work and the dipole are unchecked. About a fifth of the library was added after this comparison: most of its magnets, ordered alloys and semimetals, every crystal of over 24 atoms, and those with Pr, Nd or a noble gas.", "properties": {"valence offset": {"bar": "missed, with a mean error in a change of 0.92 eV, against a bar of 0.35 and 1.76 for predicting no change", "least_change_taken_as_resolved": "0.95 eV"}, "conduction offset": {"bar": "missed, with a mean error in a change of 0.70 eV, against a bar of 0.35 and 1.42 for predicting no change", "least_change_taken_as_resolved": "0.95 eV"}}}, "warnings": ["Only those faces of In₂O₃ that have small cells were tried, so it may have one of lower energy.", "Nothing tests how far the two crystals would react in time, or whether this interface could be grown. Other faces, endings or oxygen contents can give very different values."], "caution": "Some of these results are doubtful; see the notes after them.", "substrate": {"formula": "In2O3", "space_group": "Ia-3", "lattice_lengths_A": [10.15, 10.15, 10.15], "face": "(100)", "cells_in_the_ending": 1, "outer_planes_before_relaxing": "O, In₂ at 1.2 Å, In₂ at 1.5 Å, O₇ at 2.4 Å (the cut goes through a plane of O₈, and leaves it partly filled, with O)", "on_the_relaxed_bare_face": "each element's outermost atom lies at a depth of 0.0 Å for O and 1.2 Å for In", "hse06_gap_eV": 2.6, "r2scan_rvv10_gap_without_spin_orbit_coupling_eV": 1.61, "spin_orbit_coupling_included": true, "bare_ionisation_energy_eV": 8.24, "bare_electron_affinity_eV": 5.64}, "film": {"formula": "GeAsSe", "space_group": "Pnna", "lattice_lengths_A": [5.091, 10.189, 11.843], "face": "(001)", "cells_in_the_ending": 1, "outer_planes_before_relaxing": "As₂Se₂, Ge₃ at 1.6 Å, Ge at 1.8 Å", "on_the_relaxed_bare_face": "each element's outermost atom lies at a depth of 0.0 Å for Se, 0.3 Å for As and 1.5 Å for Ge", "note": "The lattice lengths are the unstrained crystal's, and the bare levels the strained film's.", "hse06_gap_eV": 2.21, "r2scan_rvv10_gap_without_spin_orbit_coupling_eV": 1.83, "spin_orbit_coupling_included": true, "bare_ionisation_energy_eV": 6.0, "bare_electron_affinity_eV": 3.79}, "fit": "2 cells of GeAsSe(001) on 1 of In₂O₃(100), with [100] along [001], in 103.0 Å² and 256 atoms; the film is strained by −0.3% and −0.4% in the plane and +0.5% along its normal", "values": {"valence_offset_eV": 0.99, "conduction_offset_eV": 0.6, "work_of_separation_J_per_m2": 0.37, "shortest_distance_across_A": 1.8, "interface_dipole_eV": -1.26, "alignment": "staggered (type II), with the lower conduction edge in In₂O₃ and the higher valence edge in GeAsSe"}, "standard_errors": {"valence_offset_eV": 0.55, "conduction_offset_eV": 0.55, "work_of_separation_J_per_m2": 0.02, "shortest_distance_across_A": 0.04, "interface_dipole_eV": 0.55}, "definitions": {"valence_offset_eV": "The film's valence edge less the substrate's.", "conduction_offset_eV": "The film's conduction edge less the substrate's.", "work_of_separation_J_per_m2": "The energy to part the interface into two relaxed slabs, with the film still strained.", "shortest_distance_across_A": "The shortest distance between an atom of the substrate and one of the film.", "interface_dipole_eV": "How far joining raises the film's levels against the substrate's, from where a common vacuum level puts them.", "standard_errors": "Rough allowances for tied endings or joined cells, a field in a slab, charge in r²SCAN's bands or a semimetal's gap on the k-mesh. They aren't statistical, and leave out the method's own error."}, "search": ["the learned potential PET-MAD, with D3's dispersion, relaxed 64 placings of 2 pairs of endings, and has a work of separation of 0.76 J/m² for this one, against its own bare slabs", "In₂O₃ ends, before relaxing and in one cell of its face, in O, In₂ at 1.2 Å, In₂ at 1.5 Å, O₇ at 2.4 Å (the cut goes through a plane of O₈, and leaves it partly filled, with O)", "GeAsSe ends, before relaxing and in one cell of its face, in As₂Se₂, Ge₃ at 1.6 Å, Ge at 1.8 Å"], "other_endings": ["with In₂O₃ ending in O₂, In₂ at 1.2 Å, In₂ at 1.5 Å, O₆ at 2.3 Å (the cut goes through a plane of O₈, and leaves it partly filled, with O₂), the search's own cells rank 0.07 J/m² behind in the same DFT, and that pair was taken no further"], "bonding": "shortest distance across 1.80 Å (Ge–O, the film's atom first); contacts within 1.17 times their covalent radii and 0.7 Å of both atoms' shortest: Ge–O 1.0 per nm² at 1.80 Å, Se–In 2.9 per nm² at 2.63–2.81 Å, As–In 1.0 per nm² at 2.86 Å", "structure": {"cell_A": [[10.15, 0.0, 0.0], [0.0, 10.15, 0.0], [0.0, 0.0, 57.6]], "symbols": "O In In In In O O O O O O O O O O O In In In In In In In In O O O O O O O O O O O O In In In In In In In In O O O O O O O O O O O O In In In In In In In In O O O O O O O O O O O O In In In In In In In In O O O O O O O O O O O O In In In In In In In In O O O O O O O O O O O O In In In In In In In In O O O O O O O O O O O O In In In In In In In In O O O O O O O O O O O In In In In O Se Se As As Ge Ge Ge Ge As As Se Se Se Se As As Ge Ge Ge Ge As As Se Se Se Se As As Ge Ge Ge Ge As As Se Se Se Se As As Ge Ge Ge Ge As As Se Se Se Se As As Ge Ge Ge Ge As As Se Se Se Se As As Ge Ge Ge Ge As As Se Se Se Se As As Ge Ge Ge Ge As As Se Se Se Se As As Ge Ge Ge Ge As As Se Se", "substrate_atoms": 160, "positions_from_the_learned_potential_A": [[9.06, 6.18, 6.73], [4.91, 7.55, 8.25], [9.81, 7.58, 7.94], [2.46, 0.05, 8.47], [8.01, 5.12, 8.14], [1.59, 8.31, 8.38], [9.25, 3.57, 8.94], [6.76, 7.0, 8.49], [3.76, 1.6, 8.83], [3.71, 6.11, 9.03], [8.89, 9.05, 9.02], [6.85, 0.97, 9.03], [6.5, 4.15, 9.22], [1.1, 1.17, 9.48], [9.12, 6.37, 9.61], [4.01, 9.01, 9.33], [7.69, 7.78, 10.33], [7.72, 2.53, 10.05], [2.57, 2.4, 10.4], [2.56, 7.49, 10.28], [5.23, 0.53, 10.17], [10.04, 4.73, 10.48], [10.08, 9.92, 10.45], [5.19, 5.23, 10.37], [9.01, 1.28, 11.34], [3.97, 3.8, 11.27], [6.16, 8.99, 11.25], [1.17, 6.22, 11.29], [3.58, 1.02, 11.65], [1.59, 8.98, 11.53], [6.66, 6.25, 11.59], [8.54, 3.94, 11.71], [3.91, 6.59, 11.73], [6.3, 1.67, 11.71], [8.94, 8.68, 11.87], [1.24, 3.5, 11.64], [2.58, 5.07, 12.52], [7.54, 0.09, 12.51], [9.78, 2.54, 12.87], [0.34, 7.61, 12.85], [5.43, 7.64, 12.82], [4.77, 2.49, 12.87], [7.59, 5.09, 13.18], [2.55, 10.12, 13.17], [6.28, 3.51, 13.95], [3.87, 8.58, 13.95], [1.2, 1.57, 13.95], [8.95, 6.64, 13.95], [6.64, 9.04, 14.04], [8.58, 1.11, 14.04], [3.51, 3.96, 14.04], [1.57, 6.19, 14.04], [1.11, 8.95, 14.4], [6.19, 6.28, 14.4], [3.96, 1.2, 14.4], [9.04, 3.87, 14.4], [2.54, 2.54, 15.37], [2.54, 7.61, 15.37], [7.61, 7.61, 15.37], [7.61, 2.54, 15.37], [0.0, 5.42, 15.37], [5.08, 9.81, 15.37], [5.08, 4.73, 15.37], [0.0, 0.34, 15.37], [3.96, 6.28, 16.34], [9.04, 8.95, 16.34], [1.11, 3.87, 16.34], [6.19, 1.2, 16.34], [8.58, 6.19, 16.71], [6.64, 3.96, 16.71], [1.57, 1.11, 16.71], [3.51, 9.04, 16.71], [8.95, 1.57, 16.8], [1.2, 6.64, 16.8], [3.87, 3.51, 16.8], [6.28, 8.58, 16.8], [7.61, 0.0, 17.57], [2.54, 5.08, 17.57], [4.73, 7.61, 17.91], [5.42, 2.54, 17.91], [0.34, 2.54, 17.91], [9.81, 7.61, 17.91], [2.54, 0.0, 18.25], [7.61, 5.08, 18.25], [1.2, 8.58, 19.02], [8.95, 3.51, 19.02], [6.28, 6.64, 19.02], [3.87, 1.57, 19.02], [1.57, 3.96, 19.11], [3.51, 6.19, 19.11], [8.58, 9.04, 19.11], [6.64, 1.11, 19.11], [6.19, 3.87, 19.48], [1.11, 1.2, 19.48], [9.04, 6.28, 19.48], [3.96, 8.95, 19.48], [7.61, 7.61, 20.45], [7.61, 2.54, 20.45], [2.54, 2.54, 20.45], [2.54, 7.61, 20.45], [5.08, 0.34, 20.45], [0.0, 4.73, 20.45], [0.0, 9.81, 20.45], [5.08, 5.42, 20.45], [9.04, 1.2, 21.42], [3.96, 3.87, 21.42], [6.19, 8.95, 21.42], [1.11, 6.28, 21.42], [3.51, 1.11, 21.79], [1.57, 9.04, 21.79], [6.64, 6.19, 21.79], [8.58, 3.96, 21.79], [3.87, 6.64, 21.88], [6.28, 1.57, 21.88], [8.95, 8.58, 21.88], [1.2, 3.51, 21.88], [2.56, 5.06, 22.64], [7.6, 0.03, 22.65], [9.8, 2.54, 22.98], [0.36, 7.61, 22.96], [5.38, 7.66, 22.98], [4.72, 2.5, 22.99], [7.6, 5.09, 23.31], [2.61, 10.07, 23.31], [6.25, 3.55, 24.04], [3.85, 8.5, 24.14], [1.21, 1.48, 23.97], [8.93, 6.68, 24.21], [6.55, 9.14, 24.18], [8.55, 1.18, 24.25], [3.49, 3.88, 24.22], [1.62, 6.22, 24.11], [1.12, 8.89, 24.49], [6.22, 6.35, 24.54], [4.01, 1.12, 24.56], [8.99, 3.92, 24.56], [2.52, 2.33, 25.49], [2.48, 7.68, 25.72], [7.57, 7.79, 25.44], [7.52, 2.61, 25.53], [0.1, 5.42, 25.33], [4.93, 9.66, 25.74], [5.03, 4.85, 25.42], [0.02, 0.25, 25.38], [3.79, 6.11, 26.47], [9.01, 9.02, 26.38], [1.1, 3.81, 26.23], [6.12, 1.14, 26.62], [6.43, 4.03, 26.77], [1.27, 1.12, 26.77], [3.33, 9.13, 26.91], [8.6, 1.85, 27.27], [0.98, 6.55, 26.87], [3.51, 3.16, 27.21], [6.38, 8.53, 27.03], [7.68, 10.08, 27.56], [2.38, 5.04, 27.47], [5.35, 2.65, 27.86], [0.26, 2.62, 27.77], [0.89, 4.35, 28.92], [5.88, 4.93, 50.86], [4.04, 1.78, 50.87], [1.55, 9.29, 50.6], [3.3, 7.56, 50.6], [4.96, 3.35, 49.38], [2.66, 0.81, 49.2], [2.18, 5.9, 49.18], [4.96, 8.43, 48.99], [1.55, 2.47, 47.79], [3.29, 4.22, 47.78], [5.86, 6.83, 47.5], [4.06, 10.03, 47.51], [1.51, 9.99, 44.87], [3.35, 6.88, 44.87], [5.83, 4.23, 44.64], [4.09, 2.48, 44.64], [2.43, 8.44, 43.36], [4.74, 5.9, 43.21], [5.2, 0.81, 43.2], [2.43, 3.35, 43.04], [5.83, 7.56, 41.77], [4.09, 9.32, 41.76], [1.54, 1.77, 41.54], [3.31, 4.94, 41.55], [5.85, 4.95, 38.91], [4.08, 1.77, 38.91], [1.56, 9.31, 38.69], [3.29, 7.55, 38.7], [4.96, 3.36, 37.42], [2.66, 0.81, 37.26], [2.2, 5.9, 37.25], [4.96, 8.43, 37.09], [1.55, 2.47, 35.83], [3.29, 4.23, 35.82], [5.88, 6.87, 35.58], [4.04, 9.99, 35.59], [1.39, 9.81, 32.9], [3.1, 6.77, 32.83], [5.88, 4.25, 32.94], [4.13, 2.39, 32.93], [2.31, 8.34, 31.22], [4.85, 5.95, 31.49], [5.1, 0.59, 31.55], [2.57, 3.18, 31.23], [5.83, 7.46, 29.83], [4.13, 9.27, 29.76], [1.83, 1.43, 29.74], [3.89, 4.56, 29.79], [0.81, 4.93, 50.86], [9.12, 1.78, 50.87], [6.63, 9.29, 50.6], [8.37, 7.56, 50.6], [10.03, 3.35, 49.38], [7.74, 0.81, 49.2], [7.26, 5.9, 49.18], [10.04, 8.43, 48.99], [6.62, 2.47, 47.79], [8.37, 4.22, 47.78], [0.78, 6.83, 47.5], [9.14, 10.03, 47.51], [6.58, 9.99, 44.87], [8.43, 6.88, 44.87], [0.76, 4.23, 44.64], [9.17, 2.48, 44.64], [7.51, 8.44, 43.36], [9.81, 5.9, 43.21], [0.12, 0.81, 43.2], [7.5, 3.35, 43.04], [0.75, 7.56, 41.77], [9.17, 9.32, 41.76], [6.61, 1.77, 41.54], [8.38, 4.94, 41.55], [0.77, 4.95, 38.91], [9.15, 1.77, 38.91], [6.63, 9.31, 38.69], [8.37, 7.55, 38.7], [10.04, 3.36, 37.42], [7.73, 0.81, 37.26], [7.27, 5.9, 37.25], [10.04, 8.43, 37.09], [6.63, 2.47, 35.83], [8.37, 4.23, 35.82], [0.81, 6.87, 35.58], [9.11, 9.99, 35.59], [6.69, 9.82, 33.05], [8.35, 6.44, 32.84], [0.74, 4.47, 32.3], [9.3, 2.6, 32.58], [7.49, 8.13, 31.56], [0.06, 5.42, 30.1], [0.1, 0.74, 31.26], [7.5, 3.57, 31.24], [0.76, 7.71, 29.32], [9.04, 9.2, 29.94], [6.61, 1.67, 29.96], [8.0, 4.9, 29.37]], "relaxed_positions_A": [[9.06, 6.18, 6.73], [4.91, 7.55, 8.25], [9.81, 7.58, 7.94], [2.46, 0.05, 8.47], [8.01, 5.12, 8.14], [1.59, 8.31, 8.38], [9.25, 3.57, 8.94], [6.76, 7.0, 8.49], [3.76, 1.6, 8.83], [3.71, 6.11, 9.03], [8.89, 9.05, 9.02], [6.85, 0.97, 9.03], [6.5, 4.15, 9.22], [1.1, 1.17, 9.48], [9.12, 6.37, 9.61], [4.01, 9.01, 9.33], [7.69, 7.78, 10.33], [7.72, 2.53, 10.05], [2.57, 2.4, 10.4], [2.56, 7.49, 10.28], [5.23, 0.53, 10.17], [10.04, 4.73, 10.48], [10.08, 9.92, 10.45], [5.19, 5.23, 10.37], [9.01, 1.28, 11.34], [3.97, 3.8, 11.27], [6.16, 8.99, 11.25], [1.17, 6.22, 11.29], [3.58, 1.02, 11.65], [1.59, 8.98, 11.53], [6.66, 6.25, 11.59], [8.54, 3.94, 11.71], [3.91, 6.59, 11.73], [6.3, 1.67, 11.71], [8.94, 8.68, 11.87], [1.24, 3.5, 11.64], [2.58, 5.07, 12.52], [7.54, 0.09, 12.51], [9.78, 2.54, 12.87], [0.34, 7.61, 12.85], [5.43, 7.64, 12.82], [4.77, 2.49, 12.87], [7.59, 5.09, 13.18], [2.55, 10.12, 13.17], [6.28, 3.51, 13.95], [3.87, 8.58, 13.95], [1.2, 1.57, 13.95], [8.95, 6.64, 13.95], [6.64, 9.04, 14.04], [8.58, 1.11, 14.04], [3.51, 3.96, 14.04], [1.57, 6.19, 14.04], [1.11, 8.95, 14.4], [6.19, 6.28, 14.4], [3.96, 1.2, 14.4], [9.04, 3.87, 14.4], [2.54, 2.54, 15.37], [2.54, 7.61, 15.37], [7.61, 7.61, 15.37], [7.61, 2.54, 15.37], [0.0, 5.42, 15.37], [5.08, 9.81, 15.37], [5.08, 4.73, 15.37], [0.0, 0.34, 15.37], [3.96, 6.28, 16.34], [9.04, 8.95, 16.34], [1.11, 3.87, 16.34], [6.19, 1.2, 16.34], [8.58, 6.19, 16.71], [6.64, 3.96, 16.71], [1.57, 1.11, 16.71], [3.51, 9.04, 16.71], [8.95, 1.57, 16.8], [1.2, 6.64, 16.8], [3.87, 3.51, 16.8], [6.28, 8.58, 16.8], [7.61, 0.0, 17.57], [2.54, 5.08, 17.57], [4.73, 7.61, 17.91], [5.42, 2.54, 17.91], [0.34, 2.54, 17.91], [9.81, 7.61, 17.91], [2.54, 0.0, 18.25], [7.61, 5.08, 18.25], [1.2, 8.58, 19.02], [8.95, 3.51, 19.02], [6.28, 6.64, 19.02], [3.87, 1.57, 19.02], [1.57, 3.96, 19.11], [3.51, 6.19, 19.11], [8.58, 9.04, 19.11], [6.64, 1.11, 19.11], [6.19, 3.87, 19.48], [1.11, 1.2, 19.48], [9.04, 6.28, 19.48], [3.96, 8.95, 19.48], [7.61, 7.61, 20.45], [7.61, 2.54, 20.45], [2.54, 2.54, 20.45], [2.54, 7.61, 20.45], [5.08, 0.34, 20.45], [0.0, 4.73, 20.45], [0.0, 9.81, 20.45], [5.08, 5.42, 20.45], [9.04, 1.2, 21.42], [3.96, 3.87, 21.42], [6.19, 8.95, 21.42], [1.11, 6.28, 21.42], [3.51, 1.11, 21.79], [1.57, 9.04, 21.79], [6.64, 6.19, 21.79], [8.58, 3.96, 21.79], [3.87, 6.64, 21.88], [6.28, 1.57, 21.88], [8.95, 8.58, 21.88], [1.2, 3.51, 21.88], [2.56, 5.06, 22.65], [7.6, 0.02, 22.66], [9.81, 2.55, 22.98], [0.36, 7.62, 22.97], [5.38, 7.66, 22.98], [4.72, 2.5, 23.0], [7.59, 5.1, 23.32], [2.61, 10.07, 23.32], [6.25, 3.55, 24.04], [3.85, 8.51, 24.14], [1.21, 1.48, 23.96], [8.92, 6.68, 24.2], [6.56, 9.13, 24.18], [8.55, 1.18, 24.24], [3.49, 3.89, 24.21], [1.61, 6.22, 24.12], [1.13, 8.9, 24.5], [6.21, 6.34, 24.54], [4.01, 1.12, 24.56], [8.98, 3.92, 24.56], [2.52, 2.34, 25.48], [2.48, 7.69, 25.73], [7.56, 7.78, 25.46], [7.52, 2.6, 25.53], [0.1, 5.43, 25.34], [4.94, 9.67, 25.75], [5.02, 4.84, 25.43], [0.02, 0.26, 25.39], [3.79, 6.11, 26.46], [8.99, 9.03, 26.36], [1.1, 3.82, 26.23], [6.14, 1.15, 26.6], [6.44, 4.02, 26.77], [1.28, 1.13, 26.76], [3.36, 9.12, 26.94], [8.62, 1.85, 27.26], [0.98, 6.57, 26.87], [3.55, 3.19, 27.15], [6.38, 8.53, 27.05], [7.69, 10.09, 27.58], [2.38, 5.04, 27.47], [5.36, 2.65, 27.86], [0.27, 2.63, 27.77], [0.9, 4.36, 28.91], [5.87, 4.9, 50.85], [4.03, 1.75, 50.86], [1.54, 9.25, 50.58], [3.29, 7.53, 50.58], [4.94, 3.32, 49.37], [2.65, 0.78, 49.18], [2.17, 5.87, 49.17], [4.95, 8.4, 48.97], [1.54, 2.44, 47.77], [3.28, 4.19, 47.76], [5.84, 6.8, 47.49], [4.05, 9.99, 47.5], [1.49, 9.96, 44.86], [3.34, 6.85, 44.85], [5.82, 4.2, 44.62], [4.08, 2.44, 44.62], [2.42, 8.4, 43.35], [4.72, 5.87, 43.19], [5.19, 0.78, 43.19], [2.41, 3.32, 43.03], [5.82, 7.53, 41.75], [4.08, 9.29, 41.74], [1.52, 1.74, 41.52], [3.3, 4.91, 41.54], [5.84, 4.92, 38.89], [4.06, 1.74, 38.89], [1.54, 9.28, 38.68], [3.28, 7.52, 38.68], [4.95, 3.33, 37.4], [2.65, 0.78, 37.24], [2.18, 5.87, 37.23], [4.95, 8.4, 37.08], [1.54, 2.44, 35.81], [3.28, 4.2, 35.8], [5.87, 6.84, 35.57], [4.03, 9.95, 35.57], [1.38, 9.78, 32.89], [3.16, 6.78, 32.84], [5.89, 4.22, 32.94], [4.14, 2.38, 32.93], [2.31, 8.32, 31.23], [4.88, 5.94, 31.49], [5.07, 0.55, 31.55], [2.57, 3.18, 31.24], [5.81, 7.46, 29.78], [4.11, 9.26, 29.73], [1.82, 1.44, 29.74], [3.88, 4.57, 29.8], [0.79, 4.9, 50.85], [9.1, 1.75, 50.86], [6.61, 9.25, 50.58], [8.36, 7.53, 50.58], [10.02, 3.32, 49.37], [7.72, 0.78, 49.18], [7.25, 5.87, 49.17], [10.02, 8.4, 48.97], [6.61, 2.44, 47.77], [8.35, 4.19, 47.76], [0.77, 6.8, 47.49], [9.12, 9.99, 47.5], [6.57, 9.96, 44.86], [8.42, 6.85, 44.85], [0.75, 4.2, 44.62], [9.15, 2.44, 44.62], [7.49, 8.4, 43.35], [9.8, 5.87, 43.19], [0.11, 0.78, 43.19], [7.49, 3.32, 43.03], [0.74, 7.53, 41.75], [9.16, 9.29, 41.74], [6.6, 1.74, 41.52], [8.37, 4.91, 41.54], [0.76, 4.92, 38.89], [9.14, 1.74, 38.89], [6.62, 9.28, 38.68], [8.36, 7.52, 38.68], [10.02, 3.33, 37.4], [7.72, 0.78, 37.24], [7.26, 5.87, 37.23], [10.03, 8.4, 37.08], [6.61, 2.44, 35.81], [8.35, 4.2, 35.8], [0.79, 6.84, 35.57], [9.1, 9.95, 35.57], [6.7, 9.8, 33.01], [8.35, 6.43, 32.81], [0.74, 4.47, 32.3], [9.3, 2.61, 32.58], [7.48, 8.11, 31.52], [0.06, 5.42, 30.1], [0.09, 0.75, 31.27], [7.5, 3.56, 31.23], [0.78, 7.7, 29.33], [9.06, 9.19, 29.91], [6.59, 1.65, 29.96], [8.01, 4.88, 29.34]], "largest_force_eV_per_A": 0.066}, "notes_on_the_results": {"warnings": ["Alone, the slab of In₂O₃ has states deep in its gap, as a face that isn't fully reconstructed does. Its bare levels, the dipole and the work may therefore be far from a real surface's, and so may the line-up where the crystals hardly bond.", "The joined cell has rearranged, moving an atom of Ge in GeAsSe by 1.3 Å, and another search could end elsewhere.", "Alone, the slab of In₂O₃ has rearranged, moving an atom of O by 2.9 Å. Its bare levels are that slab's, and the work is measured against it.", "The two joined cells are within 0.1 J/m² of each other, so either may form. The standard errors allow half of the differences between their values.", "The comparison with measurements had each search's own bare slabs and joined cell, so it doesn't test a work that is found this way.", "The comparison with measurements had no search of the whole zone, and took every spin–orbit shift from r²SCAN, so it doesn't test how the edges of GeAsSe are found here."]}, "run_times": ["structure search with the learned potential PET-MAD and D3 (256 atoms): 1,566 s on 16 vCPUs (AMD EPYC).", "r²SCAN+rVV10 potentials and edges of a bulk crystal in our DFT code, 2 runs (24 to 40 atoms): 32 to 42 s each on 16 vCPUs (Intel Xeon).", "HSE06 band edges of a bulk crystal in our DFT code, 2 runs (24 to 40 atoms): 15 to 33 s each on 60 vCPUs (AMD EPYC, Intel Xeon).", "r²SCAN+rVV10 relaxation of a slab in our DFT code, 6 runs (96 to 256 atoms): 52 to 3,854 s each on 16 vCPUs (AMD EPYC).", "r²SCAN+rVV10 single point of a slab in our DFT code, 5 runs (96 to 256 atoms): 62 to 649 s each on 16 vCPUs (AMD EPYC).", "r²SCAN+rVV10 single point of the table's slab in our DFT code (160 atoms): 185 s on 16 vCPUs (Intel Xeon).", "r²SCAN+rVV10 single point of a slab in our DFT code, 3 runs (160 to 256 atoms): 65 to 454 s each on 16 vCPUs (Intel Xeon).", "r²SCAN+rVV10 single point of a slab in our DFT code (96 atoms): 138 s on 8 vCPUs (Intel Xeon).", "potentials and band edges of a bulk crystal in our DFT code, in r²SCAN+rVV10, 2 runs (24 to 40 atoms): 19 to 32 s each on 16 vCPUs (Intel Xeon).", "search of a film's placings with the learned potential PET-MAD and D3 (256 atoms): 141 s on 16 vCPUs (AMD EPYC).", "r²SCAN+rVV10 relaxation of a slab in our DFT code, 2 runs (256 atoms): 999 to 4,362 s each on 32 vCPUs (Intel Xeon).", "HSE06 band edges of In₂O₃, at listed points and over the zone, in our DFT code (40 atoms): 23 s on 16 vCPUs (Intel Xeon).", "HSE06 band edges of GeAsSe, at listed points and over the zone, in our DFT code (24 atoms): 42 s on 16 vCPUs (Intel Xeon)."]}